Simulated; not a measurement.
{"material": "R-3m PdCoO₂(01-15) on I222 Ag₂BaSnSe₄(010)", "family": "metals on semiconductors and insulators", "design": {"substrate": "Ag2BaSnSe4", "film": "PdCoO2", "fit": 1}, "method": "One abrupt interface between two stoichiometric slabs in vacuum, at 0 K, with the film strained to the substrate. Indices are on the axes of each space group's standard setting. Each crystal was relaxed beforehand in r²SCAN+rVV10 in VASP. The learned potential PET-MAD ranked its faces and endings, and with D3 chose the arrangement, and but for magnetic metals and some other magnets set the film's thinning and inner displacements and each slab's far face, which DFT holds as they are. r²SCAN+rVV10 in our DFT code (PAW, 480 eV, dipole correction) relaxed up to 6 Å on each side of the interface, and the same atoms of each slab alone, for up to three pairs of endings. The values are those of the pair with the highest work of separation less the cost of its two cuts, which is the potential's less what the bare slabs gain in DFT. Band edges are those of the unstrained bulk crystals in HSE06, plus any spin–orbit shift from r²SCAN in VASP, lined up by the atoms' potentials in each slab's middle, and followed to the interface along any field there.", "check_against_measurements": {"summary": "The barriers were compared with published measurements on 249 pairs, whatever face was measured and with a pair's two barriers related by its measured gap, and were 0.45 eV off for electrons and 0.53 for holes (root mean square), with the largest misses on wide gaps. Their differences between two substrates under one metal beat predicting none, though for electrons only narrowly without the gaps of over 5 eV, but those between two metals on one substrate didn't: they were 0.44 eV off against 0.38, though 70% of those measured at 0.2 eV or more had the right sign. The works were compared with those of 62 pairs, mostly from liquid drops on ceramics or glass and then raised by 28% (the median by which the solid metals' calculated surface energies exceed their liquids' measured surface tensions), and were 0.76 J/m² too high on average, most of all on nitrides, SiC and diamond, and their differences were worse than predicting none (1.04 against 0.54 J/m²). The dipole is unchecked. Where two metals' barriers were calculated to differ by 0.65 eV or more, the measured difference was typically a third of that, so a ranking of metals is the calculation's, and may not hold in real contacts. The 25 electron barriers that were calculated at 0.6 eV or less, with 1.5 eV or more for holes, were 0.5 eV too low on average. About a fifth of the library was added after this comparison: most of its magnets, ordered alloys and semimetals, every crystal of over 24 atoms, and those with Pr, Nd or a noble gas. Eleven electron barriers with those metals, seven of them Cr's, were then 0.77 eV off, or 0.43 without Cr on BN, which was 2.2 eV too low. Three more were stopped unfinished.", "properties": {"electron barrier": {"bar": "missed, with an error in a change of substrate of 0.63 eV, against a bar of 0.40 and 1.31 for predicting no change", "least_change_taken_as_resolved": "0.65 eV"}, "hole barrier": {"bar": "missed, with an error in a change of substrate of 0.80 eV, against a bar of 0.40 and 1.71 for predicting no change", "least_change_taken_as_resolved": "0.8 eV"}}, "failed": {"a barrier's change between two metals on one substrate": "an error of 0.44 eV, against a bar of 0.40 and 0.38 for predicting no change", "work of separation": "an error in a change of 1.04 J/m², against a bar of 0.45 and 0.54 for predicting no change"}}, "known_limit": "Against measurements of liquid metals on crystals with a gap, this method's works of separation did worse than predicting no change. They are those of ideal, clean faces, and can be many times the measured ones, above all on diamond, SiC and nitrides.", "warnings": ["Nothing tests how far the two crystals would react in time, or whether this interface could be grown. Other faces, endings or oxygen contents can give very different values."], "caution": "Some of these results are doubtful; see the notes after them.", "substrate": {"formula": "Ag2BaSnSe4", "space_group": "I222", "lattice_lengths_A": [7.139, 7.479, 8.349], "face": "(010)", "cells_in_the_ending": 1, "outer_planes_before_relaxing": "Se₂, Ag₂BaSn at 1.5 Å, Se₂ at 3.0 Å", "on_the_relaxed_bare_face": "each element's outermost atom lies at a depth of 0.0 Å for Se, 1.4 Å for Sn, 1.6 Å for Ag and 1.7 Å for Ba", "hse06_gap_eV": 0.87, "r2scan_rvv10_gap_without_spin_orbit_coupling_eV": 0.39, "spin_orbit_coupling_included": true, "bare_ionisation_energy_eV": 5.06, "bare_electron_affinity_eV": 4.19}, "film": {"formula": "PdCoO2", "space_group": "R-3m", "lattice_lengths_A": [2.817, 2.817, 17.74], "face": "(01-15)", "cells_in_the_ending": 1, "outer_planes_before_relaxing": "Pd, CoO₂ at 1.0 Å, Pd at 2.0 Å, CoO₂ at 3.0 Å", "on_the_relaxed_bare_face": "each element's outermost atom lies at a depth of 0.0 Å for Pd, 0.7 Å for O and 0.9 Å for Co", "note": "The lattice lengths are the unstrained crystal's, and the bare levels the strained film's.", "bare_work_function_eV": 4.28}, "fit": "6 cells of PdCoO₂(01-15) on 2 of Ag₂BaSnSe₄(010), with [2-1-10] along [001], in 119.2 Å² and 240 atoms; the film is strained by −0.5% and −1.2% in the plane and +0.8% along its normal", "values": {"electron_barrier_eV": 0.85, "hole_barrier_eV": 0.02, "work_of_separation_J_per_m2": 1.22, "shortest_distance_across_A": 2.39, "interface_dipole_eV": -0.75}, "standard_errors": {"electron_barrier_eV": 0.2, "hole_barrier_eV": 0.2, "interface_dipole_eV": 0.2}, "definitions": {"electron_barrier_eV": "The substrate's conduction edge less the Fermi level.", "hole_barrier_eV": "The Fermi level less the substrate's valence edge.", "work_of_separation_J_per_m2": "The energy to part the interface into two relaxed slabs, with the film still strained.", "shortest_distance_across_A": "The shortest distance between an atom of the substrate and one of the film.", "interface_dipole_eV": "How far joining raises the film's levels against the substrate's, from where a common vacuum level puts them.", "standard_errors": "Rough allowances for tied endings, a field in a slab, charge in r²SCAN's bands or a semimetal's gap on the k-mesh. They aren't statistical, and leave out the method's own error."}, "search": ["the learned potential PET-MAD, with D3's dispersion, relaxed 32 placings of 2 pairs of endings, and has a work of separation of 1.13 J/m² for this one", "Ag₂BaSnSe₄ ends, before relaxing and in one cell of its face, in Se₂, Ag₂BaSn at 1.5 Å, Se₂ at 3.0 Å", "PdCoO₂ ends, before relaxing and in one cell of its face, in Pd, CoO₂ at 1.0 Å, Pd at 2.0 Å, CoO₂ at 3.0 Å"], "other_endings": ["in the same DFT with PdCoO₂ ending in CoO₂, Pd at 1.1 Å, CoO₂ at 2.1 Å, which ranks 0.43 J/m² behind: electron barrier 1.01 eV, hole barrier −0.14 eV, dipole +0.55 eV and work of separation 0.79 J/m², with a bare work function of 5.75 eV for PdCoO₂ and Co–Se nearest across (its joined cell's furthest atom, of Ba, moved 1.67 Å; less sure, for charge in r²SCAN's own bands, a negative barrier and a rearranged joined cell)"], "bonding": "shortest distance across 2.39 Å (O–Ag, the film's atom first); contacts within 1.17 times their covalent radii and 0.7 Å of both atoms' shortest: O–Ag 0.8 per nm² at 2.39 Å, Pd–Se 4.2 per nm² at 2.39–2.92 Å, Co–Se 1.7 per nm² at 2.40–2.42 Å, Pd–Sn 2.5 per nm² at 2.58–2.72 Å, Pd–Ag 5.0 per nm² at 2.72–3.11 Å", "structure": {"cell_A": [[0.0, 8.349, 0.0], [-14.278, 0.0, 0.0], [0.0, 0.0, 48.0]], "symbols": "Se Se Ag Ag Ba Sn Se Se Se Se Ag Ag Ba Sn Se Se Se Se Ag Ag Ba Sn Se Se Se Se Ag Ag Ba Sn Se Se Se Se Ag Ag Ba Sn Se Se Se Se Ag Ag Ba Sn Se Se Se Se Ag Ag Ba Sn Se Se Se Se Ag Ag Ba Sn Se Se Se Se Ag Ag Ba Sn Se Se Se Se Ag Ag Ba Sn Se Se Se Se Ag Ag Ba Sn Se Se Se Se Ag Ag Ba Sn Se Se O Co O Pd O Co O Pd O Co O Pd O Co O Pd O Co O Pd O Co O Pd O Co O Pd O Co O Pd O Co O Pd O Co O Pd O Co O Pd O Co O Pd O Co O Pd O Co O Pd O Co O Pd O Co O Pd O Co O Pd O Co O Pd O Co O Pd O Co O Pd O Co O Pd O Co O Pd O Co O Pd O Co O Pd O Co O Pd O Co O Pd O Co O Pd O Co O Pd O Co O Pd O Co O Pd O Co O Pd O Co O Pd O Co O Pd O Co O Pd O Co O Pd O Co O Pd", "substrate_atoms": 96, "positions_from_the_learned_potential_A": [[-5.74, 6.73, 6.93], [-1.39, 1.61, 6.92], [-3.4, 1.45, 8.46], [-3.73, 6.89, 8.46], [-7.14, 4.17, 8.57], [-7.13, 0.0, 8.29], [-1.54, 6.92, 9.79], [-5.59, 1.43, 9.78], [-2.1, 2.71, 10.74], [-5.04, 5.64, 10.74], [-7.14, 5.67, 12.2], [-7.14, 2.68, 12.2], [-3.57, 0.0, 12.2], [-3.57, 4.17, 12.2], [-5.03, 2.72, 13.68], [-2.1, 5.63, 13.68], [-5.67, 6.9, 14.46], [-1.46, 1.45, 14.46], [-3.57, 1.49, 15.94], [-3.57, 6.86, 15.94], [-7.14, 4.17, 15.94], [-7.14, 0.0, 15.94], [-1.46, 6.9, 17.42], [-5.67, 1.45, 17.42], [-2.1, 2.72, 18.2], [-5.03, 5.63, 18.2], [-7.14, 5.67, 19.68], [-7.14, 2.68, 19.68], [-3.57, 0.0, 19.68], [-3.57, 4.17, 19.68], [-5.03, 2.72, 21.16], [-2.1, 5.63, 21.16], [-5.67, 6.9, 21.94], [-1.46, 1.45, 21.94], [-3.53, 1.6, 23.47], [-3.52, 6.88, 23.33], [-7.12, 4.17, 23.58], [-7.12, 0.01, 23.42], [-1.45, 6.85, 24.83], [-5.68, 1.52, 24.87], [-2.07, 2.78, 25.95], [-5.51, 5.61, 26.32], [-13.78, 5.27, 27.13], [-0.79, 2.92, 28.35], [-3.61, 8.29, 26.85], [-3.71, 4.17, 27.33], [-5.21, 2.33, 28.44], [-1.61, 5.99, 28.19], [-12.88, 6.73, 6.93], [-8.53, 1.61, 6.92], [-10.54, 1.45, 8.46], [-10.86, 6.89, 8.46], [-14.28, 4.17, 8.57], [-14.27, 0.0, 8.29], [-8.68, 6.92, 9.79], [-12.73, 1.43, 9.78], [-9.23, 2.71, 10.74], [-12.18, 5.64, 10.74], [0.0, 5.67, 12.2], [0.0, 2.68, 12.2], [-10.71, 0.0, 12.2], [-10.71, 4.17, 12.2], [-12.17, 2.72, 13.68], [-9.24, 5.63, 13.68], [-12.81, 6.9, 14.46], [-8.6, 1.45, 14.46], [-10.71, 1.49, 15.94], [-10.71, 6.86, 15.94], [0.0, 4.17, 15.94], [0.0, 0.0, 15.94], [-8.6, 6.9, 17.42], [-12.81, 1.45, 17.42], [-9.24, 2.72, 18.2], [-12.17, 5.63, 18.2], [0.0, 5.67, 19.68], [0.0, 2.68, 19.68], [-10.71, 0.0, 19.68], [-10.71, 4.17, 19.68], [-12.17, 2.72, 21.16], [-9.24, 5.63, 21.16], [-12.81, 6.9, 21.94], [-8.6, 1.45, 21.94], [-10.76, 1.47, 23.31], [-10.65, 6.78, 23.32], [-0.03, 4.16, 23.44], [-0.0, 0.0, 23.4], [-8.57, 6.84, 24.82], [-12.84, 1.55, 24.79], [-8.93, 2.68, 26.42], [-11.79, 5.17, 25.67], [-7.6, 4.4, 28.28], [-7.86, 1.51, 28.49], [-10.85, 8.2, 26.69], [-10.83, 3.91, 27.77], [-12.66, 1.92, 28.33], [-8.39, 7.07, 28.38], [-11.78, 2.96, 41.08], [-12.96, 4.35, 40.85], [-7.06, 4.35, 40.8], [-10.23, 2.96, 39.89], [-13.18, 4.35, 39.03], [-7.29, 4.35, 38.94], [-8.54, 2.96, 38.8], [-11.55, 4.35, 37.89], [-7.42, 4.35, 37.03], [-8.66, 2.96, 36.9], [-9.92, 4.35, 36.75], [-12.93, 2.96, 35.89], [-8.8, 2.96, 35.01], [-10.05, 4.35, 34.86], [-11.31, 2.96, 34.73], [-7.18, 2.95, 33.87], [-10.17, 4.36, 32.97], [-11.45, 2.97, 32.83], [-12.69, 4.36, 32.71], [-8.5, 4.34, 31.82], [-11.6, 3.0, 30.97], [-12.91, 4.38, 30.89], [-14.12, 3.02, 30.65], [-9.78, 2.9, 29.92], [-4.64, 4.35, 41.08], [-5.82, 5.74, 40.85], [-14.2, 5.74, 40.8], [-3.09, 4.35, 39.89], [-6.04, 5.74, 39.03], [-0.15, 5.74, 38.94], [-1.4, 4.35, 38.8], [-4.41, 5.74, 37.89], [-0.28, 5.74, 37.03], [-1.52, 4.35, 36.9], [-2.78, 5.74, 36.75], [-5.79, 4.35, 35.89], [-1.65, 4.35, 35.01], [-2.91, 5.74, 34.87], [-4.17, 4.35, 34.74], [-0.04, 4.35, 33.86], [-3.03, 5.73, 32.98], [-4.3, 4.33, 32.85], [-5.54, 5.72, 32.73], [-1.37, 5.75, 31.84], [-4.43, 4.29, 30.96], [-5.72, 5.7, 30.9], [-6.9, 4.33, 30.61], [-2.76, 4.5, 29.74], [-11.78, 0.18, 41.08], [-12.96, 1.57, 40.85], [-7.06, 1.57, 40.8], [-10.23, 0.18, 39.89], [-13.18, 1.57, 39.03], [-7.29, 1.57, 38.94], [-8.54, 0.18, 38.8], [-11.55, 1.57, 37.89], [-7.42, 1.57, 37.03], [-8.66, 0.17, 36.9], [-9.92, 1.57, 36.75], [-12.93, 0.18, 35.89], [-8.81, 0.18, 35.01], [-10.06, 1.57, 34.87], [-11.32, 0.18, 34.72], [-7.18, 0.17, 33.89], [-10.19, 1.57, 32.98], [-11.45, 0.2, 32.82], [-12.72, 1.58, 32.67], [-8.53, 1.54, 31.87], [-11.58, 0.23, 30.93], [-12.85, 1.62, 30.73], [-14.07, 0.2, 30.62], [-9.85, 0.03, 29.85], [-4.64, 1.57, 41.08], [-5.82, 2.96, 40.85], [-14.2, 2.96, 40.8], [-3.09, 1.57, 39.89], [-6.04, 2.96, 39.03], [-0.15, 2.96, 38.94], [-1.4, 1.57, 38.8], [-4.41, 2.96, 37.89], [-0.28, 2.96, 37.03], [-1.52, 1.57, 36.9], [-2.78, 2.96, 36.75], [-5.79, 1.57, 35.89], [-1.65, 1.57, 35.01], [-2.91, 2.96, 34.88], [-4.16, 1.57, 34.76], [-0.03, 1.57, 33.85], [-3.04, 2.95, 32.98], [-4.3, 1.56, 32.88], [-5.57, 2.95, 32.7], [-1.4, 2.98, 31.83], [-4.46, 1.51, 31.05], [-5.68, 2.9, 30.79], [-6.96, 1.51, 30.68], [-2.78, 1.62, 29.83], [-11.78, 5.74, 41.08], [-12.96, 7.13, 40.85], [-7.06, 7.13, 40.8], [-10.23, 5.74, 39.89], [-13.18, 7.13, 39.03], [-7.29, 7.13, 38.94], [-8.54, 5.74, 38.8], [-11.55, 7.13, 37.89], [-7.42, 7.13, 37.03], [-8.66, 5.74, 36.9], [-9.92, 7.13, 36.75], [-12.93, 5.74, 35.89], [-8.8, 5.74, 35.01], [-10.06, 7.14, 34.86], [-11.31, 5.74, 34.72], [-7.18, 5.73, 33.87], [-10.19, 7.14, 32.97], [-11.43, 5.75, 32.82], [-12.69, 7.15, 32.7], [-8.52, 7.09, 31.86], [-11.61, 5.74, 30.92], [-12.9, 7.18, 30.87], [-14.06, 5.78, 30.68], [-9.97, 5.73, 29.63], [-4.64, 7.13, 41.08], [-5.82, 0.18, 40.85], [-14.2, 0.18, 40.8], [-3.09, 7.13, 39.89], [-6.04, 0.18, 39.03], [-0.15, 0.18, 38.94], [-1.4, 7.13, 38.8], [-4.41, 0.18, 37.89], [-0.28, 0.17, 37.03], [-1.52, 7.13, 36.9], [-2.78, 0.17, 36.75], [-5.79, 7.13, 35.89], [-1.65, 7.13, 35.01], [-2.9, 0.17, 34.88], [-4.15, 7.13, 34.75], [-0.04, 7.15, 33.85], [-3.03, 0.17, 32.99], [-4.29, 7.12, 32.88], [-5.55, 0.16, 32.77], [-1.37, 0.21, 31.8], [-4.46, 7.14, 31.01], [-5.76, 0.14, 30.94], [-6.89, 7.08, 30.76], [-2.8, 7.18, 29.86]], "relaxed_positions_A": [[-5.74, 6.73, 6.93], [-1.39, 1.61, 6.92], [-3.4, 1.45, 8.46], [-3.73, 6.89, 8.46], [-7.14, 4.17, 8.57], [-7.13, 0.0, 8.29], [-1.54, 6.92, 9.79], [-5.59, 1.43, 9.78], [-2.1, 2.71, 10.74], [-5.04, 5.64, 10.74], [-7.14, 5.67, 12.2], [-7.14, 2.68, 12.2], [-3.57, 0.0, 12.2], [-3.57, 4.17, 12.2], [-5.03, 2.72, 13.68], [-2.1, 5.63, 13.68], [-5.67, 6.9, 14.46], [-1.46, 1.45, 14.46], [-3.57, 1.49, 15.94], [-3.57, 6.86, 15.94], [-7.14, 4.17, 15.94], [-7.14, 0.0, 15.94], [-1.46, 6.9, 17.42], [-5.67, 1.45, 17.42], [-2.1, 2.72, 18.2], [-5.03, 5.63, 18.2], [-7.14, 5.67, 19.68], [-7.14, 2.68, 19.68], [-3.57, 0.0, 19.68], [-3.57, 4.17, 19.68], [-5.03, 2.72, 21.16], [-2.1, 5.63, 21.16], [-5.67, 6.9, 21.94], [-1.46, 1.45, 21.94], [-3.53, 1.58, 23.48], [-3.52, 6.92, 23.33], [-7.11, 4.17, 23.56], [-7.13, -0.0, 23.42], [-1.46, 6.87, 24.84], [-5.69, 1.49, 24.86], [-2.12, 2.79, 25.92], [-5.56, 5.6, 26.31], [-13.76, 5.3, 27.16], [-0.8, 2.89, 28.31], [-3.65, 8.29, 26.88], [-3.75, 4.18, 27.35], [-5.26, 2.35, 28.48], [-1.61, 6.05, 28.15], [-12.88, 6.73, 6.93], [-8.53, 1.61, 6.92], [-10.54, 1.45, 8.46], [-10.86, 6.89, 8.46], [-14.28, 4.17, 8.57], [-14.27, 0.0, 8.29], [-8.68, 6.92, 9.79], [-12.73, 1.43, 9.78], [-9.23, 2.71, 10.74], [-12.18, 5.64, 10.74], [0.0, 5.67, 12.2], [0.0, 2.68, 12.2], [-10.71, 0.0, 12.2], [-10.71, 4.17, 12.2], [-12.17, 2.72, 13.68], [-9.24, 5.63, 13.68], [-12.81, 6.9, 14.46], [-8.6, 1.45, 14.46], [-10.71, 1.49, 15.94], [-10.71, 6.86, 15.94], [0.0, 4.17, 15.94], [0.0, 0.0, 15.94], [-8.6, 6.9, 17.42], [-12.81, 1.45, 17.42], [-9.24, 2.72, 18.2], [-12.17, 5.63, 18.2], [0.0, 5.67, 19.68], [0.0, 2.68, 19.68], [-10.71, 0.0, 19.68], [-10.71, 4.17, 19.68], [-12.17, 2.72, 21.16], [-9.24, 5.63, 21.16], [-12.81, 6.9, 21.94], [-8.6, 1.45, 21.94], [-10.76, 1.46, 23.31], [-10.65, 6.8, 23.27], [-0.05, 4.17, 23.45], [-0.0, 0.01, 23.4], [-8.6, 6.82, 24.79], [-12.85, 1.55, 24.79], [-8.98, 2.59, 26.4], [-11.82, 5.08, 25.65], [-7.63, 4.45, 28.23], [-7.88, 1.56, 28.5], [-10.92, 8.1, 26.66], [-10.87, 3.83, 27.76], [-12.69, 1.83, 28.36], [-8.43, 7.11, 28.34], [-11.78, 2.96, 41.09], [-12.95, 4.35, 40.86], [-7.06, 4.35, 40.81], [-10.22, 2.96, 39.9], [-13.17, 4.35, 39.04], [-7.28, 4.35, 38.95], [-8.54, 2.96, 38.81], [-11.54, 4.35, 37.9], [-7.41, 4.35, 37.04], [-8.66, 2.96, 36.91], [-9.92, 4.35, 36.76], [-12.93, 2.96, 35.9], [-8.79, 2.96, 35.02], [-10.04, 4.35, 34.87], [-11.3, 2.96, 34.74], [-7.17, 2.95, 33.87], [-10.15, 4.36, 32.97], [-11.44, 2.97, 32.84], [-12.68, 4.37, 32.73], [-8.47, 4.34, 31.82], [-11.59, 3.0, 30.98], [-12.89, 4.39, 30.9], [-14.09, 3.03, 30.65], [-9.75, 2.93, 29.92], [-4.64, 4.35, 41.09], [-5.81, 5.74, 40.86], [-14.2, 5.74, 40.81], [-3.08, 4.35, 39.9], [-6.03, 5.74, 39.04], [-0.14, 5.74, 38.95], [-1.4, 4.35, 38.81], [-4.4, 5.74, 37.9], [-0.27, 5.74, 37.04], [-1.52, 4.35, 36.91], [-2.78, 5.74, 36.76], [-5.79, 4.35, 35.9], [-1.64, 4.35, 35.01], [-2.9, 5.73, 34.88], [-4.16, 4.34, 34.75], [-0.03, 4.36, 33.86], [-3.02, 5.72, 32.99], [-4.29, 4.32, 32.85], [-5.53, 5.72, 32.74], [-1.36, 5.75, 31.84], [-4.41, 4.29, 30.97], [-5.7, 5.7, 30.9], [-6.88, 4.33, 30.61], [-2.74, 4.56, 29.69], [-11.78, 0.18, 41.09], [-12.95, 1.57, 40.86], [-7.06, 1.57, 40.81], [-10.22, 0.18, 39.9], [-13.17, 1.57, 39.04], [-7.28, 1.57, 38.95], [-8.54, 0.18, 38.81], [-11.54, 1.57, 37.9], [-7.41, 1.57, 37.04], [-8.66, 0.17, 36.91], [-9.92, 1.57, 36.76], [-12.93, 0.18, 35.9], [-8.8, 0.18, 35.02], [-10.05, 1.57, 34.87], [-11.31, 0.18, 34.74], [-7.18, 0.17, 33.89], [-10.18, 1.58, 32.98], [-11.44, 0.2, 32.84], [-12.71, 1.58, 32.7], [-8.52, 1.55, 31.86], [-11.58, 0.23, 30.96], [-12.84, 1.62, 30.74], [-14.05, 0.19, 30.62], [-9.83, 0.02, 29.89], [-4.64, 1.57, 41.09], [-5.81, 2.96, 40.86], [-14.2, 2.96, 40.81], [-3.08, 1.57, 39.9], [-6.03, 2.96, 39.04], [-0.14, 2.96, 38.95], [-1.4, 1.57, 38.81], [-4.4, 2.96, 37.9], [-0.27, 2.96, 37.04], [-1.52, 1.57, 36.91], [-2.78, 2.96, 36.76], [-5.79, 1.57, 35.9], [-1.64, 1.57, 35.02], [-2.9, 2.95, 34.88], [-4.15, 1.56, 34.77], [-0.02, 1.57, 33.87], [-3.03, 2.94, 32.99], [-4.3, 1.56, 32.89], [-5.56, 2.95, 32.72], [-1.38, 2.98, 31.83], [-4.45, 1.5, 31.05], [-5.66, 2.9, 30.79], [-6.93, 1.5, 30.69], [-2.76, 1.67, 29.84], [-11.78, 5.74, 41.09], [-12.95, 7.13, 40.86], [-7.06, 7.13, 40.81], [-10.22, 5.74, 39.9], [-13.17, 7.13, 39.04], [-7.28, 7.13, 38.95], [-8.54, 5.74, 38.81], [-11.54, 7.13, 37.9], [-7.41, 7.13, 37.04], [-8.66, 5.74, 36.91], [-9.92, 7.13, 36.76], [-12.93, 5.74, 35.9], [-8.79, 5.74, 35.01], [-10.05, 7.14, 34.87], [-11.3, 5.75, 34.73], [-7.17, 5.73, 33.86], [-10.17, 7.14, 32.97], [-11.42, 5.75, 32.83], [-12.67, 7.15, 32.71], [-8.49, 7.08, 31.85], [-11.6, 5.75, 30.94], [-12.89, 7.17, 30.88], [-14.04, 5.78, 30.69], [-10.06, 5.75, 29.51], [-4.64, 7.13, 41.09], [-5.81, 0.18, 40.86], [-14.2, 0.18, 40.81], [-3.08, 7.13, 39.9], [-6.03, 0.18, 39.04], [-0.14, 0.18, 38.95], [-1.4, 7.13, 38.81], [-4.4, 0.18, 37.9], [-0.27, 0.17, 37.04], [-1.52, 7.13, 36.91], [-2.78, 0.18, 36.76], [-5.79, 7.13, 35.9], [-1.64, 7.13, 35.01], [-2.9, 0.17, 34.88], [-4.15, 7.13, 34.76], [-0.03, 7.15, 33.85], [-3.01, 0.17, 32.99], [-4.28, 7.12, 32.89], [-5.54, 0.16, 32.79], [-1.35, 0.22, 31.81], [-4.44, 7.14, 31.03], [-5.74, 0.13, 30.95], [-6.86, 7.08, 30.76], [-2.77, 7.22, 29.89]], "largest_force_eV_per_A": 0.022}, "notes_on_the_results": {"warnings": ["The Fermi level has reached r²SCAN's own valence band, whose carriers hold it back, so the barriers are less sure. The edges are read just behind the relaxed atoms.", "The joined cell has rearranged, moving an atom of Ag in Ag₂BaSnSe₄ by 1.9 Å, and another search could end elsewhere."]}, "run_times": ["structure search with the learned potential PET-MAD and D3 (240 atoms): 882 s on 16 vCPUs (AMD EPYC).", "r²SCAN+rVV10 potentials and edges of a bulk crystal in our DFT code (8 atoms): 8 s on 16 vCPUs (AMD EPYC).", "HSE06 band edges of a bulk crystal in our DFT code (8 atoms): 16 s on 16 vCPUs (AMD EPYC).", "r²SCAN+rVV10 relaxation of a slab in our DFT code, 5 runs (96 to 240 atoms): 136 to 4,960 s each on 16 vCPUs (AMD EPYC, Intel Xeon).", "r²SCAN+rVV10 single point of a slab in our DFT code, 2 runs (240 atoms): 328 to 461 s each on 60 vCPUs (Intel Xeon).", "r²SCAN+rVV10 single point of a slab in our DFT code, 3 runs (96 to 144 atoms): 126 to 295 s each on 16 vCPUs (AMD EPYC, Intel Xeon)."]}